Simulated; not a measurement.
{"formula": "FrRb2TaTe4", "space_group": "I-42m", "property": "relaxed structure and formation energy", "method": {"name": "r²SCAN+rVV10", "program": "dft", "known_error": "On compounds with a large volume per atom in our tests, it missed measured formation enthalpies by 0.06 eV per atom and volumes by 1.7% on average."}, "notes": ["A learned potential took the relaxation's first steps, and DFT finished it. No distortion of lower symmetry was looked for, except any that an order of spins or orbitals brings, so the crystal may be unstable against one.", "The values with spin–orbit coupling rest on a further run, with no atom moved. All the others leave it out.", "The hull is built from a list of measured and predicted phases of these elements, in the same method. Most of those were relaxed by a learned potential and then loosely by DFT, which in a few left the potential's cell as it was.", "Our list of phases has no other structure of this formula, so none was compared.", "Nearly all the compounds of Fr from which the hull is built are copies of like elements' compounds, so a missing competing phase is likelier than usual.", "Francium has no stable isotope, so this crystal is radioactive.", "The gap in r²SCAN+rVV10 is typically 20 to 30% too narrow, by our tests.", "With spin–orbit coupling a gap in r²SCAN+rVV10 is usually too narrow, so it needn't be nearer the real one than the gap without."], "values": {"formation_energy_eV_per_atom": -0.93, "energy_above_hull_meV_per_atom": 28, "band_gap_eV": 1.58, "gap_is_direct": true, "least_direct_gap_eV": 1.58, "density_g_per_cm3": 5.1, "volume_Å3_per_atom": 44.19, "magnetic_order": "none", "formation_energy_with_spin_orbit_eV_per_atom": -0.93, "band_gap_with_spin_orbit_eV": 1.47, "least_direct_gap_with_spin_orbit_eV": 1.47, "dimensions_of_bonding": 3, "is_polar": false, "nearest_neighbours_Å": {"Ta–Te": 2.62, "Rb–Te": 3.57, "Fr–Te": 3.79}, "neighbours": {"Fr": "8 Te (4 at 3.79 and 4 at 4.31 Å) [FrTe₈ triangular dodecahedron]", "Rb": "4 Te at 3.57 Å [RbTe₄, with angles of 74 and 130°]", "Ta": "4 Te at 2.62 Å [TaTe₄ tetrahedron]", "Te": "1 Ta at 2.62 Å, 2 Rb at 3.57 Å and 2 Fr at 3.79 and 4.31 Å"}, "lowest_mixture_of_other_formulas": [{"formula": "Rb3TaTe4", "space_group": "Pnma", "share_of_atoms": 0.667, "formation_energy_eV_per_atom": -0.977, "structure_is_by_analogy": true}, {"formula": "Fr3TaTe4", "space_group": "I-43m", "share_of_atoms": 0.333, "formation_energy_eV_per_atom": -0.92, "structure_is_by_analogy": true}], "energy_above_that_mixture_meV_per_atom": 28}, "structure": {"cell": {"a": 8.734, "c": 9.269}, "sites": [["Fr", "2a", 0, 0, 0], ["Rb", "4c", 0, 0.5, 0], ["Ta", "2b", 0, 0, 0.5], ["Te", "8i", 0.1736, 0.1736, 0.3368]], "relaxed_in": "r²SCAN+rVV10", "before_relaxation": {"source": "a guess, made by putting other elements into another crystal's structure, with its cell estimated from like compounds, by learned potentials and a fit to DFT's volumes", "space_group": "I-42m", "cell": {"a": 8.892, "c": 9.251}, "sites": [["Fr", "2a", 0, 0, 0], ["Rb", "4c", 0, 0.5, 0], ["Ta", "2b", 0, 0, 0.5], ["Te", "8i", 0.1714, 0.1714, 0.3357]]}}, "notes_on_the_results": {"notes": ["The formation energy is relative to bcc Fr (a calculated form, as the solid has never been made), bcc Rb, bcc Ta and trigonal Te.", "The relaxed crystal is itself among the listed phases, one built by analogy with a form of CsRb₂TaTe₄.", "No moments survive from a start with parallel spins.", "The band gap is direct, at the zone-boundary point k = (0, 0, 1). Here k is in the reciprocal axes of the conventional cell."]}, "run_times": {"relaxation_and_ground_state": ["The learned potential PET-MAD, first guess at the structure, which DFT may not use (8 atoms): 9 s on 4 vCPUs (Intel Xeon).", "r²SCAN+rVV10 single point, 2 runs (8 atoms, 3×3×3 k-mesh): 17 s and 61 s (spin-polarised) on 4 vCPUs (Intel Xeon).", "r²SCAN+rVV10 relaxation (8 atoms, 3×3×3 k-mesh, 7 steps): 79 s on 4 vCPUs (AMD EPYC).", "r²SCAN+rVV10 relaxation (8 atoms, 5×5×5 k-mesh, 2 steps): 18 s on 16 vCPUs (Intel Xeon).", "r²SCAN+rVV10 single point with band energies, 2 runs (8 atoms, 3×3×3 k-mesh): 33 s (bands at 3 k-points) and 38 s (bands at 39 k-points) on 4 vCPUs (Intel Xeon).", "r²SCAN+rVV10+SOC single point with band energies, 2 runs (8 atoms, 3×3×3 k-mesh): 46 s (bands at 8 k-points) and 93 s (with a search for the band edges over many further k-points) on 16 vCPUs.", "Together these used 58 vCPU-minutes."]}}